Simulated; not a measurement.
{"formula": "GdSeAt", "space_group": "Pmmn", "property": "band gap", "method": {"name": "HSE06, without phonons or spin–orbit coupling, but for the values that name the coupling", "program": "dft", "known_error": "We have no test against measurement on compounds of Po or At, and in our tests on 56 of Tl, Pb or Bi, HSE06 without spin–orbit coupling missed the measured gap by 0.5 eV on average, and was usually too wide."}, "notes": ["Whether the gap is direct is judged in the zone of the magnetic cell, which is twice as large as the crystal's primitive cell and folds its bands.", "That is with the moments along c, and is only an estimate, since a magnet's band edges may be other states in the two methods.", "The remaining notes are on the crystal's structure and ground state.", "Nearly all the compounds of At from which the hull is built are copies of like elements' compounds, so a missing competing phase is likelier than usual.", "Spin–orbit coupling, left out unless a result names it, is strong in At. In our r²SCAN tests it raised four astatides' formation energies by 0.2 eV per At atom, lowered KAtF₄'s by as much, and narrowed the astatides' gaps by up to 0.9 eV.", "r²SCAN+rVV10 can choose the wrong magnetic order, or give one to a crystal that really has none."], "values": {"band_gap_eV": 2.8, "gap_type": "indirect", "least_direct_gap_eV": 2.84, "band_gap_with_spin_orbit_eV": 2.32}, "structure": {"origin_choice": 2, "cell": {"a": 4.317, "b": 5.673, "c": 9.204}, "sites": [["Gd", "2a", 0.25, 0.25, 0.1235], ["Se", "2b", 0.25, 0.75, 0.0845], ["At", "2b", 0.25, 0.75, 0.6271]], "relaxed_in": "r²SCAN+rVV10", "starting_structure": "a guess, made by putting other elements into another crystal's structure, with its cell estimated from like compounds, by learned potentials and a fit to DFT's volumes"}, "ground_state": {"method": "r²SCAN+rVV10", "program": "dft", "energy_above_hull_meV_per_atom": 7, "band_gap_eV": 2.16, "band_gap_with_spin_orbit_eV": 1.68, "magnetic_order": "antiferromagnetic"}, "notes_on_the_results": {"notes": ["The gap with spin–orbit coupling is HSE06's, less the 0.48 eV that the coupling takes from the gap in r²SCAN+rVV10 on this structure."]}, "run_times": {"this_property": ["HSE06 single point with band energies (12 atoms, 3×3×3 k-mesh, bands at 10 k-points, spin-polarised): 70 s on 16 vCPUs (AMD EPYC)."]}}